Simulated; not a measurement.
{"series": "Wet etching by water, helped by NH₃, with 3 further water molecules: Si–OSiH₃, with OH or NH₂ on the centre", "what_changes": "the number of NH₂ groups on the centre", "about": "These values are gathered from the members' own records, and the series may have further members that aren't given here. A pair of members is compared in the methods that have both. The methods disagree on it if two put it in opposite orders, each by more than any stated margin, and it's otherwise too close to tell if one is within that margin. Signs are counted likewise. A percentage is null where the mean size is within the margin. Agreement between methods doesn't show that they're right.", "quantities": [{"quantity": "the free-energy barrier at 25 °C, in kJ/mol, as the largest rise from the separate reactants, their complex or an intermediate", "methods_and_checks": ["Each cluster is a free molecule, whose name gives the bond that breaks after a dash, or as atoms 1 and 2 of its SMILES, and one step's rate isn't a film's etch rate. The functionals' values are def2-TZVPD single points by PySCF 2.15.1, in SMD water unless another continuum is named, on B3LYP-D4's structures, which a learned potential proposed, and with B3LYP-D4's vibrations. Any CCSD(T) is Psi4 1.11's DLPNO, with MP2's correction to the basis limit and ωB97M-V's solvation. The separate reactants are the cluster alone, and the etchant with its waters, each at 1 mol/L but for water, which is pure. Every method's barrier is along the path whose top is the lowest found by ωB97M-V, though it may start from a minimum beside that path, and every method's highest free energy is on that same path, which needn't be the lowest by the other methods. These calculations missed their check against measurements. ωB97M-V's barriers are 13 kJ/mol (17%) off on average for molecules in water, and order 49 of 53 clearly different pairs rightly, but its differences are about as far off as the measured ones are large. Against films' etch rates it's 27 kJ/mol (30%) off for Si, Ge and their compounds, and 44 (54%) too low for metals' oxides. It orders only 24 of 35 clear pairs of films rightly, and wrongly makes nitride faster than silica in dilute HF, and Ge slower than Si in H₂O₂.", "Water's own path also runs in such a bath, so a barrier above water's doesn't mean that this etchant slows the step."]}, {"quantity": "the path's highest free energy above the separate reactants at 25 °C, in kJ/mol", "methods_and_checks": ["Each cluster is a free molecule, whose name gives the bond that breaks after a dash, or as atoms 1 and 2 of its SMILES, and one step's rate isn't a film's etch rate. The functionals' values are def2-TZVPD single points by PySCF 2.15.1, in SMD water unless another continuum is named, on B3LYP-D4's structures, which a learned potential proposed, and with B3LYP-D4's vibrations. Any CCSD(T) is Psi4 1.11's DLPNO, with MP2's correction to the basis limit and ωB97M-V's solvation. The separate reactants are the cluster alone, and the etchant with its waters, each at 1 mol/L but for water, which is pure. Every method's barrier is along the path whose top is the lowest found by ωB97M-V, though it may start from a minimum beside that path, and every method's highest free energy is on that same path, which needn't be the lowest by the other methods. These calculations missed their check against measurements. ωB97M-V's barriers are 13 kJ/mol (17%) off on average for molecules in water, and order 49 of 53 clearly different pairs rightly, but its differences are about as far off as the measured ones are large. Against films' etch rates it's 27 kJ/mol (30%) off for Si, Ge and their compounds, and 44 (54%) too low for metals' oxides. It orders only 24 of 35 clear pairs of films rightly, and wrongly makes nitride faster than silica in dilute HF, and Ge slower than Si in H₂O₂.", "Water's own path also runs in such a bath, so a barrier above water's doesn't mean that this etchant slows the step."], "members": [{"member": "Si(OH)₃–OSiH₃", "ωB97M-V": 62.6, "PBE0-D3(BJ)": 59.0, "r²SCAN-D4": 53.2, "LC-ωPBE-D3(BJ)": 64.7, "ωB97M-V in C-PCM": 68.3}, {"member": "Si(NH₂)(OH)₂–OSiH₃", "ωB97M-V": 58.7, "PBE0-D3(BJ)": 53.2, "r²SCAN-D4": 41.6, "LC-ωPBE-D3(BJ)": 54.8}, {"member": "Si(NH₂)₂(OH)–OSiH₃", "ωB97M-V": 60.8, "PBE0-D3(BJ)": 59.2, "r²SCAN-D4": 45.7, "LC-ωPBE-D3(BJ)": 58.2, "ωB97M-V in C-PCM": 72.7}, {"member": "Si(NH₂)₃–OSiH₃", "ωB97M-V": 62.4, "PBE0-D3(BJ)": 58.2, "r²SCAN-D4": 51.1, "LC-ωPBE-D3(BJ)": 59.7, "ωB97M-V in C-PCM": 76.8}]}]}